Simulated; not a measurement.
{"material": "Pm-3m SrTiO₃(100) on P6₃/mmc MoSe₂(0001)", "family": "junctions of semiconductors and insulators", "design": {"substrate": "MoSe2", "film": "SrTiO3", "fit": 1}, "method": "One abrupt interface between two stoichiometric slabs in vacuum, at 0 K, with the film strained to the substrate. Indices are on the axes of each space group's standard setting. Each crystal was relaxed beforehand in r²SCAN+rVV10 in VASP. The learned potential PET-MAD ranked its faces and endings, and with D3 chose the arrangement, and but for magnetic metals and some other magnets set the film's thinning and inner displacements and each slab's far face, which DFT holds as they are. r²SCAN+rVV10 in our DFT code (PAW, 480 eV, dipole correction) relaxed up to 6 Å on each side of the interface, and the same atoms of each slab alone, for up to three pairs of endings. The values are those of the pair with the highest work of separation less the cost of its two cuts, which is the potential's less what the bare slabs gain in DFT. Band edges are those of the unstrained bulk crystals in HSE06, plus any spin–orbit shift from r²SCAN in VASP, lined up by the atoms' potentials in each slab's middle, and followed to the interface along any field there.", "check_against_measurements": {"summary": "The valence offsets were compared with published measurements on 103 pairs, whatever face was measured, and the conduction offsets on 40, many of them derived from measured gaps. They were 0.91 and 0.93 eV off (root mean square). Half of the valence offsets were within 0.38 eV, but 19 missed by over 1 eV, and the worst by 3.9 eV. Sorted afterwards, those with a face that is said to be made neutral by a partly filled plane, or with a warning of a field, did no better than predicting no change, and those with a gap of over 6 eV were about 1.2 eV off. The work and the dipole are unchecked. About a fifth of the library was added after this comparison: most of its magnets, ordered alloys and semimetals, every crystal of over 24 atoms, and those with Pr, Nd or a noble gas.", "properties": {"valence offset": {"bar": "missed, with a mean error in a change of 0.92 eV, against a bar of 0.35 and 1.76 for predicting no change", "least_change_taken_as_resolved": "0.95 eV"}, "conduction offset": {"bar": "missed, with a mean error in a change of 0.70 eV, against a bar of 0.35 and 1.42 for predicting no change", "least_change_taken_as_resolved": "0.95 eV"}}}, "warnings": ["Nothing tests how far the two crystals would react in time, or whether this interface could be grown. Other faces, endings or oxygen contents can give very different values."], "substrate": {"formula": "MoSe2", "space_group": "P6_3/mmc", "lattice_lengths_A": [3.31, 3.31, 13.126], "face": "(0001)", "cells_in_the_ending": 1, "outer_planes_before_relaxing": "Se, Mo at 1.7 Å", "on_the_relaxed_bare_face": "each element's outermost atom lies at a depth of 0.0 Å for Se and 1.7 Å for Mo", "hse06_gap_eV": 1.4, "r2scan_rvv10_gap_without_spin_orbit_coupling_eV": 1.0, "spin_orbit_coupling_included": true, "bare_ionisation_energy_eV": 5.4, "bare_electron_affinity_eV": 4.0}, "film": {"formula": "SrTiO3", "space_group": "Pm-3m", "lattice_lengths_A": [3.902, 3.902, 3.902], "face": "(100)", "cells_in_the_ending": 1, "outer_planes_before_relaxing": "TiO₂, SrO at 2.0 Å", "on_the_relaxed_bare_face": "each element's outermost atom lies at a depth of 0.0 Å for O, 0.1 Å for Ti and 1.8 Å for Sr", "note": "The lattice lengths are the unstrained crystal's, and the bare levels the strained film's.", "hse06_gap_eV": 3.34, "r2scan_rvv10_gap_without_spin_orbit_coupling_eV": 2.27, "spin_orbit_coupling_included": true, "bare_ionisation_energy_eV": 7.09, "bare_electron_affinity_eV": 3.76}, "fit": "3 cells of SrTiO₃(100) on 5 of MoSe₂(0001), with [011] along [1-100], in 47.4 Å² and 135 atoms; the film is strained by +3.9% and +0.0% in the plane and −0.9% along its normal", "values": {"valence_offset_eV": -1.41, "conduction_offset_eV": 0.53, "work_of_separation_J_per_m2": 0.52, "shortest_distance_across_A": 2.92, "interface_dipole_eV": 0.29, "alignment": "straddling (type I), with the lower conduction edge in MoSe₂ and the higher valence edge in MoSe₂"}, "standard_errors": {"work_of_separation_J_per_m2": 0.04, "valence_offset_eV": 0.76, "conduction_offset_eV": 0.76, "interface_dipole_eV": 0.48, "shortest_distance_across_A": 0.17}, "definitions": {"valence_offset_eV": "The film's valence edge less the substrate's.", "conduction_offset_eV": "The film's conduction edge less the substrate's.", "work_of_separation_J_per_m2": "The energy to part the interface into two relaxed slabs, with the film still strained.", "shortest_distance_across_A": "The shortest distance between an atom of the substrate and one of the film.", "interface_dipole_eV": "How far joining raises the film's levels against the substrate's, from where a common vacuum level puts them.", "standard_errors": "Rough allowances for tied endings, a field in a slab, charge in r²SCAN's bands or a semimetal's gap on the k-mesh. They aren't statistical, and leave out the method's own error."}, "search": ["the learned potential PET-MAD, with D3's dispersion, relaxed 32 placings of 2 pairs of endings, and has a work of separation of 0.66 J/m² for this one", "MoSe₂ ends, before relaxing and in one cell of its face, in Se, Mo at 1.7 Å", "SrTiO₃ ends, before relaxing and in one cell of its face, in TiO₂, SrO at 2.0 Å"], "other_endings": ["in the same DFT with SrTiO₃ ending in SrO, TiO₂ at 2.0 Å, which ranks 0.09 J/m² behind: valence offset +0.10 eV, conduction offset +2.04 eV, dipole −0.68 eV and work of separation 0.43 J/m², with a bare ionisation energy of 4.61 eV for SrTiO₃ and O–Se nearest across (its joined cell's furthest atom, of Sr, moved 0.26 Å; less sure, for a field in a slab)", "another pair of endings ties with the first, in this ranking or in the potential's alone, so its values could have come first"], "bonding": "shortest distance across 2.92 Å (Ti–Se, the film's atom first); contacts within 1.17 times their covalent radii and 0.7 Å of both atoms' shortest: Ti–Se 6.3 per nm² at 2.92–3.16 Å", "structure": {"cell_A": [[0.0, 5.733, 0.0], [-8.275, -2.867, 0.0], [0.0, 0.0, 57.6]], "symbols": "Se Mo Se Se Mo Se Se Mo Se Se Mo Se Se Mo Se Se Mo Se Se Mo Se Se Mo Se Se Mo Se Se Mo Se Se Mo Se Se Mo Se Se Mo Se Se Mo Se Se Mo Se Se Mo Se Se Mo Se Se Mo Se Se Mo Se Se Mo Se Sr O Ti O O Sr O Ti O O Sr O Ti O O Sr O Ti O O Sr O Ti O O Sr O Ti O O Sr O Ti O O Sr O Ti O O Sr O Ti O O Sr O Ti O O Sr O Ti O O Sr O Ti O O Sr O Ti O O Sr O Ti O O Sr O Ti O O", "substrate_atoms": 60, "positions_from_the_learned_potential_A": [[-4.96, 0.96, 7.18], [-6.62, 1.91, 8.83], [-4.96, 0.95, 10.48], [-6.62, 1.91, 13.77], [-4.96, 0.96, 15.43], [-6.62, 1.91, 17.09], [-4.96, 0.96, 20.33], [-6.62, 1.91, 21.99], [-4.96, 0.96, 23.65], [-6.62, 1.93, 26.88], [-4.97, 0.98, 28.55], [-6.66, 1.93, 30.17], [-1.65, 0.96, 7.18], [-3.31, 1.91, 8.83], [-1.65, 0.95, 10.48], [-3.31, 1.91, 13.77], [-1.66, 0.96, 15.43], [-3.31, 1.91, 17.09], [-1.66, 0.96, 20.33], [-3.31, 1.91, 21.99], [-1.66, 0.96, 23.65], [-3.32, 1.93, 26.88], [-1.65, 0.97, 28.52], [-3.29, 1.93, 30.17], [-3.31, 3.82, 7.18], [-4.96, -0.96, 8.83], [-3.31, 3.82, 10.48], [-4.96, -0.96, 13.77], [-3.31, 3.82, 15.43], [-4.96, -0.96, 17.09], [-3.31, 3.82, 20.33], [-4.96, -0.96, 21.99], [-3.31, 3.82, 23.65], [-4.97, -0.93, 26.89], [-3.31, 3.84, 28.53], [-4.98, -0.95, 30.18], [-6.62, -1.91, 7.18], [-8.27, -0.96, 8.83], [-6.62, -1.91, 10.48], [0.0, 1.91, 13.77], [-6.62, -1.91, 15.43], [0.0, 1.91, 17.09], [-6.62, -1.91, 20.33], [0.0, 1.91, 21.99], [-6.62, -1.91, 23.65], [-0.0, 1.92, 26.86], [-6.64, -1.89, 28.53], [-0.01, 1.93, 30.17], [-8.27, 0.96, 7.18], [-1.65, 4.78, 8.83], [-8.27, 0.95, 10.48], [-1.66, 4.78, 13.77], [0.0, 3.82, 15.43], [-1.66, 4.78, 17.09], [0.0, 3.82, 20.33], [-1.66, 4.78, 21.99], [0.0, 3.82, 23.65], [-1.67, 4.79, 26.86], [-0.02, 3.83, 28.51], [-1.66, 4.8, 30.17], [-7.85, -0.91, 50.18], [-7.88, 1.93, 50.42], [-7.85, 1.96, 48.55], [-6.49, 0.51, 48.5], [-0.97, 3.37, 48.5], [-7.86, -0.92, 46.5], [-7.87, 1.93, 46.55], [-7.87, 1.94, 44.64], [-6.49, 0.5, 44.64], [-0.97, 3.37, 44.64], [-7.87, -0.93, 42.7], [-7.87, 1.94, 42.7], [-7.87, 1.94, 40.77], [-6.49, 0.5, 40.77], [-0.97, 3.37, 40.77], [-7.87, -0.93, 38.83], [-7.87, 1.94, 38.83], [-7.87, 2.07, 36.92], [-6.48, 0.46, 36.92], [-0.97, 3.32, 36.92], [-7.87, -0.82, 34.88], [-7.88, 1.87, 34.98], [-7.86, 2.1, 33.15], [-6.47, 0.44, 33.09], [-1.0, 3.3, 33.07], [-5.09, 1.96, 50.18], [-5.12, -0.94, 50.42], [-5.09, -0.91, 48.55], [-3.73, 3.37, 48.5], [-6.49, 3.37, 48.5], [-5.1, 1.94, 46.5], [-5.11, -0.93, 46.55], [-5.11, -0.93, 44.64], [-3.73, 3.37, 44.64], [-6.49, 3.37, 44.64], [-5.11, 1.94, 42.7], [-5.11, -0.93, 42.7], [-5.11, -0.93, 40.77], [-3.73, 3.37, 40.77], [-6.49, 3.37, 40.77], [-5.11, 1.94, 38.83], [-5.11, -0.93, 38.83], [-5.11, -0.79, 36.91], [-3.72, 3.32, 36.91], [-6.49, 3.32, 36.91], [-5.11, 2.05, 34.89], [-5.11, -0.97, 34.99], [-5.11, -0.77, 33.14], [-3.72, 3.32, 33.12], [-6.5, 3.32, 33.12], [-2.33, 4.82, 50.18], [-2.36, 1.93, 50.42], [-2.33, 1.96, 48.55], [-0.97, 0.51, 48.5], [-3.73, 0.5, 48.5], [-2.34, 4.81, 46.5], [-2.36, 1.93, 46.55], [-2.35, 1.94, 44.64], [-0.97, 0.5, 44.64], [-3.73, 0.5, 44.64], [-2.35, 4.8, 42.7], [-2.35, 1.94, 42.7], [-2.35, 1.94, 40.77], [-0.97, 0.5, 40.77], [-3.73, 0.5, 40.77], [-2.35, 4.8, 38.83], [-2.35, 1.94, 38.83], [-2.35, 2.07, 36.92], [-0.97, 0.46, 36.92], [-3.73, 0.46, 36.92], [-2.35, 4.92, 34.88], [-2.34, 1.87, 34.98], [-2.36, 2.1, 33.14], [-0.95, 0.43, 33.08], [-3.74, 0.44, 33.1]], "relaxed_positions_A": [[-4.96, 0.96, 7.18], [-6.62, 1.91, 8.83], [-4.96, 0.95, 10.48], [-6.62, 1.91, 13.77], [-4.96, 0.96, 15.43], [-6.62, 1.91, 17.09], [-4.96, 0.96, 20.33], [-6.62, 1.91, 21.99], [-4.96, 0.96, 23.65], [-6.63, 1.9, 26.9], [-4.99, 0.95, 28.58], [-6.67, 1.91, 30.2], [-1.65, 0.96, 7.18], [-3.31, 1.91, 8.83], [-1.65, 0.95, 10.48], [-3.31, 1.91, 13.77], [-1.66, 0.96, 15.43], [-3.31, 1.91, 17.09], [-1.66, 0.96, 20.33], [-3.31, 1.91, 21.99], [-1.66, 0.96, 23.65], [-3.34, 1.9, 26.9], [-1.66, 0.94, 28.54], [-3.29, 1.9, 30.2], [-3.31, 3.82, 7.18], [-4.96, -0.96, 8.83], [-3.31, 3.82, 10.48], [-4.96, -0.96, 13.77], [-3.31, 3.82, 15.43], [-4.96, -0.96, 17.09], [-3.31, 3.82, 20.33], [-4.96, -0.96, 21.99], [-3.31, 3.82, 23.65], [-4.98, -0.95, 26.91], [-3.32, 3.82, 28.56], [-4.99, -0.97, 30.21], [-6.62, -1.91, 7.18], [-8.27, -0.96, 8.83], [-6.62, -1.91, 10.48], [0.0, 1.91, 13.77], [-6.62, -1.91, 15.43], [0.0, 1.91, 17.09], [-6.62, -1.91, 20.33], [0.0, 1.91, 21.99], [-6.62, -1.91, 23.65], [-0.02, 1.9, 26.88], [-6.65, -1.92, 28.55], [-0.02, 1.91, 30.2], [-8.27, 0.96, 7.18], [-1.65, 4.78, 8.83], [-8.27, 0.95, 10.48], [-1.66, 4.78, 13.77], [0.0, 3.82, 15.43], [-1.66, 4.78, 17.09], [0.0, 3.82, 20.33], [-1.66, 4.78, 21.99], [0.0, 3.82, 23.65], [-1.68, 4.77, 26.88], [-0.03, 3.81, 28.53], [-1.67, 4.77, 30.2], [-7.85, -0.89, 50.16], [-7.88, 1.95, 50.4], [-7.85, 1.98, 48.53], [-6.48, 0.53, 48.48], [-0.97, 3.39, 48.48], [-7.86, -0.9, 46.48], [-7.87, 1.95, 46.53], [-7.87, 1.96, 44.62], [-6.49, 0.52, 44.62], [-0.97, 3.39, 44.62], [-7.87, -0.91, 42.68], [-7.87, 1.96, 42.68], [-7.87, 1.96, 40.75], [-6.49, 0.52, 40.75], [-0.97, 3.39, 40.75], [-7.87, -0.91, 38.81], [-7.87, 1.96, 38.81], [-7.87, 2.08, 36.9], [-6.49, 0.48, 36.89], [-0.97, 3.34, 36.9], [-7.87, -0.81, 34.85], [-7.88, 1.89, 34.95], [-7.86, 2.11, 33.12], [-6.47, 0.46, 33.07], [-0.99, 3.31, 33.04], [-5.09, 1.98, 50.16], [-5.12, -0.92, 50.4], [-5.09, -0.89, 48.53], [-3.73, 3.39, 48.48], [-6.49, 3.39, 48.48], [-5.1, 1.96, 46.48], [-5.11, -0.91, 46.53], [-5.11, -0.91, 44.62], [-3.73, 3.39, 44.62], [-6.49, 3.39, 44.62], [-5.11, 1.96, 42.68], [-5.11, -0.91, 42.68], [-5.11, -0.91, 40.75], [-3.73, 3.39, 40.75], [-6.49, 3.39, 40.75], [-5.11, 1.96, 38.81], [-5.11, -0.91, 38.81], [-5.11, -0.78, 36.9], [-3.72, 3.34, 36.89], [-6.49, 3.34, 36.89], [-5.11, 2.06, 34.87], [-5.11, -0.96, 34.96], [-5.11, -0.75, 33.12], [-3.71, 3.34, 33.09], [-6.5, 3.34, 33.09], [-2.33, 4.84, 50.16], [-2.36, 1.95, 50.4], [-2.33, 1.98, 48.53], [-0.97, 0.53, 48.48], [-3.73, 0.52, 48.48], [-2.34, 4.83, 46.48], [-2.35, 1.95, 46.53], [-2.35, 1.96, 44.62], [-0.97, 0.52, 44.62], [-3.73, 0.52, 44.62], [-2.35, 4.82, 42.68], [-2.35, 1.96, 42.68], [-2.35, 1.96, 40.75], [-0.97, 0.52, 40.75], [-3.73, 0.52, 40.75], [-2.35, 4.82, 38.81], [-2.35, 1.96, 38.81], [-2.35, 2.09, 36.9], [-0.97, 0.47, 36.89], [-3.73, 0.48, 36.89], [-2.35, 4.93, 34.85], [-2.34, 1.89, 34.95], [-2.36, 2.11, 33.12], [-0.95, 0.45, 33.04], [-3.75, 0.46, 33.08]], "largest_force_eV_per_A": 0.057}, "run_times": ["structure search with the learned potential PET-MAD and D3 (135 atoms): 212 s on 16 vCPUs (Intel Xeon).", "r²SCAN+rVV10 potentials and edges of a bulk crystal in our DFT code, 2 runs (5 to 6 atoms): 4 to 5 s each on 16 vCPUs (AMD EPYC).", "HSE06 band edges of a bulk crystal in our DFT code, 2 runs (5 to 6 atoms): 5 to 9 s each on 16 vCPUs (AMD EPYC, Intel Xeon).", "r²SCAN+rVV10 relaxation of a slab in our DFT code, 5 runs (60 to 135 atoms): 58 to 2,021 s each on 16 vCPUs (AMD EPYC, Intel Xeon).", "r²SCAN+rVV10 single point of a slab in our DFT code, 5 runs (60 to 135 atoms): 47 to 648 s each on 16 vCPUs (AMD EPYC)."]}